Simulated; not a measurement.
{"formula": "Sc3Ag2Zn3", "space_group": "P-62m", "property": "Bader charges", "method": {"name": "r²SCAN, with Bader's analysis of the density", "program": "our DFT code", "known_error": "In our tests on over 100 crystals, our DFT code's and VASP's mean charges of an element differed by 0.01 e in the median, and by about 0.3 e at most, in perchlorates, where our DFT code's match a calculation with all the electrons."}, "notes": ["A Bader charge is not an oxidation state: in a salt it's usually smaller, and in an alloy it also counts how the atoms share the space.", "Our own script averages the atoms' charges, and gives any maximum of the density on a bond between two like atoms of a non-metal or metalloid to those atoms.", "Electrons between the atoms, as in an electride, count as an atom's unless the density has a maximum there."], "structure": {"cell": {"a": 6.91, "c": 3.664}, "sites": [["Sc", "3f", 0.3887, 0, 0], ["Ag", "2d", "1/3", "2/3", 0.5], ["Zn", "3g", 0.775, 0, 0.5]], "relaxed_in": "r²SCAN", "starting_structure": "a guess, made by putting other elements into a known structure and scaling its cell"}, "values": {"mean_charges_e": {"Sc": 1.55, "Ag": -1.38, "Zn": -0.63}, "mean_basin_volumes_Å3": {"Sc": 12.2, "Ag": 25.0, "Zn": 21.7}}, "ground_state": {"method": "r²SCAN", "program": "our DFT code", "energy_above_hull_meV_per_atom": 150, "magnetic_order": "none"}, "run_times": {"this_property": ["Our DFT code, r²SCAN single point with Bader charges (8 atoms, 686 k-points): 27 s on 4 vCPUs (AMD EPYC)."]}}